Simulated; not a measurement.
{"property": "segregation of a dopant, solute or vacancy to a planar fault", "host": "Au", "host_structure": "fcc", "fault": "top of the slip by 1/6[1 1 -2] on (1 1 1)", "guest": "W on a site of Au", "series": ["Guests on sites of Au at the top of the slip by 1/6[1 1 -2] on (1 1 1) in fcc Au"], "definition": "A segregation energy is that of the cell with the guest at a site, less that with it at the reference, 10.8 Å from the fault's middle. A negative one means that the fault binds the guest. The crystal has slipped by 0.55 of the vector, where its energy is highest, so a negative one lowers the barrier to slip.", "method": "r²SCAN, with plane waves and PAW, in a fixed periodic cell of 108 sites, in which the faults lie 22 Å apart and the guest 10.1 Å from its images. The learned potential PET-MAD, which knows no charge, relaxed 15 starts, with the guest or its neighbours pushed off each site. r²SCAN relaxed every atom, from each ideal site, keeping each start's symmetry, with each atomic plane's centre held sideways. The plane waves faded out smoothly about a cutoff of 420 eV, with Gaussian smearing of 0.2 eV, and energies are taken to zero width. It was relaxed on 4×4×1 k-points, and its energy is on 6×6×2. The DFT code's search for lower electronic states ran on each final structure, on the coarser mesh, and included magnetic ones. PBEsol and RPBE repeated the main sites as single points on r²SCAN's structures, at 330 and 330 eV. The structures were scaled by 0.990 for PBEsol and 1.018 for RPBE, which brings the pure host to that functional's own volume. There is no spin–orbit coupling, and no vibration or temperature. Neighbours are listed out to 3.56 Å, or to 1.22 times the nearest one's distance if that is more.", "known_errors": "These segregation energies haven't been checked against measurements. Wider or longer cells, or denser k-meshes, moved the energies of ten substitutional solutes in nonmagnetic elemental metals by 0.005 eV (5%) on average, and at most by 0.02. Larger cells weren't tried in compounds. A search with three times the starts and no symmetry changed one of 13 cases drawn at random, none of them an interstitial, by over 0.01 eV. That was Ni in TiN, by 0.06, which can leave its site in several directions. A metal's expansion is an estimate, corrected by the finer mesh's stress and a guessed stiffness, and can differ by 0.05 Å from its relaxed structure's.", "doubts": ["Some of these results are doubtful; see the notes after them."], "segregation_energy_on_the_site_nearest_the_fault's_middle_eV": {"r2SCAN": 0.141, "PBEsol": 0.166, "RPBE": 0.138}, "agreement": "The methods agree on the sign. They span 0.028, or 19% of their mean size.", "lowest_site_near_the_fault": {"height_ang": -6.0, "segregation_energy_eV": {"r2SCAN": 0.011, "PBEsol": 0.01, "RPBE": 0.009}}, "sites": [{"height_ang": -1.23, "segregation_energy_eV": {"r2SCAN": 0.141, "PBEsol": 0.166, "RPBE": 0.138}, "r2SCAN": {"without_the_guest": {"neighbours_ang": "2 Au at 2.857, 6 Au at 2.916, 3 Au at 2.924, 1 Au at 3.462", "bader_charge_e": 0.0}, "neighbours_ang": "2 Au at 2.802, 1 Au at 2.854, 2 Au at 2.859, 4 Au at 2.868, 2 Au at 2.879, 1 Au at 3.498", "move_off_the_site_ang": 0.02, "bader_charge_e": 1.18, "moment_muB": 1.44, "segregation_on_the_coarser_mesh_eV": 0.107}}, {"height_ang": -3.62, "segregation_energy_eV": {"r2SCAN": 0.033, "PBEsol": 0.041, "RPBE": 0.033}, "r2SCAN": {"without_the_guest": {"neighbours_ang": "9 Au at 2.916, 3 Au at 2.924", "bader_charge_e": 0.0}, "neighbours_ang": "1 Au at 2.858, 3 Au at 2.865, 6 Au at 2.871, 2 Au at 2.875", "move_off_the_site_ang": 0.0, "bader_charge_e": 1.18, "moment_muB": 1.32, "segregation_on_the_coarser_mesh_eV": 0.018}}, {"height_ang": -6.0, "segregation_energy_eV": {"r2SCAN": 0.011, "PBEsol": 0.01, "RPBE": 0.009}, "r2SCAN": {"without_the_guest": {"neighbours_ang": "12 Au at 2.916", "bader_charge_e": 0.0}, "neighbours_ang": "6 Au at 2.863, 6 Au at 2.872", "move_off_the_site_ang": 0.0, "bader_charge_e": 1.18, "moment_muB": 1.26, "segregation_on_the_coarser_mesh_eV": 0.01}}, {"height_ang": -8.38, "segregation_energy_eV": {"r2SCAN": 0.004}, "r2SCAN": {"without_the_guest": {"neighbours_ang": "12 Au at 2.916", "bader_charge_e": 0.0}, "neighbours_ang": "6 Au at 2.863, 6 Au at 2.872", "move_off_the_site_ang": 0.0, "bader_charge_e": 1.18, "moment_muB": 1.24, "segregation_on_the_coarser_mesh_eV": 0.002}}, {"height_ang": -10.76, "role": "the reference", "stands_at_eV": 0.0, "r2SCAN": {"without_the_guest": {"neighbours_ang": "12 Au at 2.917", "bader_charge_e": 0.0}, "neighbours_ang": "6 Au at 2.863, 6 Au at 2.872", "move_off_the_site_ang": 0.0, "bader_charge_e": 1.18, "moment_muB": 1.24}}], "change_in_the_fault's_energy_for_each_percent_of_those_sites_mJ_per_m2": {"about": "It's an estimate for dilute guests spread at random, with no segregation. One part sums the energies on the 6 atomic planes of Au nearest the fault, and is uncertain by about 0.7, from the reference alone. The other is from the fault's own stress, as each per cent changes the lattice by −0.025%, taken as alike along all axes.", "r2SCAN": 7.4, "its_parts": {"from_the_sites": 8.0, "from_the_lattice": -0.6}}, "relaxation_volume_at_the_reference_from_the_cell's_pressure_r2SCAN_ang3": -1.3, "clean_fault_r2SCAN": {"energy_mJ_per_m2": 76.1, "expansion_along_the_normal_ang": 0.09, "volume_for_each_site_ang3": 17.62}, "perfect_crystal_r2SCAN": {"space_group": "Fm-3m (225)", "unstrained_cell_to_which_the_indices_refer": {"a_ang": 4.124, "b_ang": 4.124, "c_ang": 4.124, "alpha": 90.0, "beta": 90.0, "gamma": 90.0}, "bulk_modulus_at_fixed_shape_and_sites_GPa": 154}, "structures_r2SCAN": {"about": "The atoms are those nearest the guest, in Å from it, with z along the fault's normal.", "cell_ang": [[8.749, -5.051, 0.0], [0.0, 10.103, 0.0], [0.802, 0.463, 21.524]], "at_a_height_of_-1.23_ang": ["W 0.000 0.000 0.000", "Au 0.774 -1.204 2.408", "Au -0.656 1.272 2.408", "Au -1.437 -0.830 -2.321", "Au 1.426 2.477 0.032", "Au 2.858 -0.004 0.032", "Au 1.435 -0.828 -2.340", "Au 0.000 1.657 -2.340", "Au -1.427 -2.488 0.032", "Au -2.869 0.008 0.032", "Au 1.431 -2.497 0.001", "Au -1.447 2.488 0.001", "Au -2.129 -1.229 2.489", "Au 2.270 1.311 2.487", "Au 2.949 1.703 -2.390", "Au -0.008 -3.411 -2.389", "Au -2.958 1.698 -2.389", "Au -0.662 -3.761 2.479", "Au -3.588 1.307 2.479", "Au 3.724 -1.227 2.483", "Au 0.799 3.838 2.483", "Au -0.654 -0.377 4.851", "Au 2.253 -3.738 2.459", "Au -2.111 3.820 2.459", "Au -0.005 -1.686 -4.741", "Au -1.463 0.839 -4.741", "Au 1.457 0.841 -4.745", "Au 2.894 -3.370 -2.368", "Au -1.472 4.191 -2.368", "Au -4.370 -0.834 -2.358"], "at_the_reference": ["W 0.000 0.000 0.000", "Au 1.432 0.827 2.336", "Au -1.432 -0.827 -2.336", "Au -0.001 -1.655 2.337", "Au 1.434 -0.827 -2.337", "Au -1.434 0.827 2.337", "Au 0.001 1.655 -2.337", "Au 1.436 -2.486 0.000", "Au -1.436 2.486 0.000", "Au 1.437 2.487 -0.001", "Au 2.872 0.001 -0.001", "Au -1.437 -2.487 0.001", "Au -2.872 -0.001 0.001", "Au 2.957 1.707 -2.408", "Au -2.957 -1.707 2.408", "Au 0.000 -3.416 -2.406", "Au 2.958 -1.708 2.406", "Au -2.958 1.708 -2.406", "Au 0.000 3.416 2.406", "Au 2.895 3.365 2.372", "Au -4.362 -0.825 -2.372", "Au 4.362 0.825 2.372", "Au -2.895 -3.365 -2.372", "Au 1.467 -4.190 2.374", "Au 2.896 -3.365 -2.374", "Au -2.896 3.365 2.374", "Au -1.467 4.190 -2.374", "Au 1.458 -0.843 4.747", "Au 0.001 -1.684 -4.747", "Au -0.001 1.684 4.747"]}, "notes_on_the_results": {"doubts": ["In PBEsol the largest moments at the main sites are 0, 0, 0 and 0 μB, unlike r²SCAN's, so its energies are of another magnetic state."]}, "run_times": ["r²SCAN relaxation of the perfect crystal, in the DFT code (1 atoms): 12 s on 8 vCPUs (AMD EPYC).", "r²SCAN single points of the perfect crystal, in the DFT code (9 atoms): 137 s on 8 vCPUs (AMD EPYC).", "r²SCAN relaxations and single points along a slip, in the DFT code, 2 runs (9 atoms): 99 to 1,285 s each on 16 vCPUs (AMD EPYC).", "a search of a guest's sites and forms on the learned potential PET-MAD (108 atoms): 44 s on 16 vCPUs (AMD EPYC).", "r²SCAN runs of the wide cell without a guest, in the DFT code, 2 runs (108 atoms): 95 to 742 s each on 16 vCPUs (AMD EPYC).", "r²SCAN relaxation and single point of a guest at one site, in the DFT code, 5 runs (108 atoms): 2,820 to 4,849 s each on 16 vCPUs (AMD EPYC).", "PBEsol search for the perfect crystal's volume, in the DFT code (1 atoms): 5 s on 8 vCPUs (AMD EPYC).", "PBEsol single points on r²SCAN's structures, in the DFT code, 4 runs (108 atoms): 629 to 1,142 s each on 16 vCPUs (AMD EPYC).", "RPBE search for the perfect crystal's volume, in the DFT code (1 atoms): 5 s on 8 vCPUs (AMD EPYC).", "RPBE single points on r²SCAN's structures, in the DFT code, 4 runs (108 atoms): 974 to 1,287 s each on 16 vCPUs (AMD EPYC, Intel Xeon)."]}